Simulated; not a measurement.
{"material": "F-43m InSb(100) on P3₁21 Te(10-10)", "family": "junctions of semiconductors and insulators", "design": {"substrate": "Te", "film": "InSb", "fit": 1}, "method": "One abrupt interface between two stoichiometric slabs in vacuum, at 0 K, with the film strained to the substrate. Indices are on the axes of each space group's standard setting. Each crystal was relaxed beforehand in r²SCAN+rVV10 in VASP. The learned potential PET-MAD ranked its faces and endings, and with D3 chose the arrangement, and but for magnetic metals and some other magnets set the film's thinning and inner displacements and each slab's far face, which DFT holds as they are. r²SCAN+rVV10 in our DFT code (PAW, 480 eV, dipole correction) relaxed up to 6 Å on each side of the interface, and the same atoms of each slab alone, for up to three pairs of endings. The values are those of the pair with the highest work of separation less the cost of its two cuts, which is the potential's less what the bare slabs gain in DFT. Band edges are those of the unstrained bulk crystals in HSE06, plus any spin–orbit shift from r²SCAN in VASP, lined up by the atoms' potentials in each slab's middle, and followed to the interface along any field there.", "check_against_measurements": {"summary": "The valence offsets were compared with published measurements on 103 pairs, whatever face was measured, and the conduction offsets on 40, many of them derived from measured gaps. They were 0.91 and 0.93 eV off (root mean square). Half of the valence offsets were within 0.38 eV, but 19 missed by over 1 eV, and the worst by 3.9 eV. Sorted afterwards, those with a face that is said to be made neutral by a partly filled plane, or with a warning of a field, did no better than predicting no change, and those with a gap of over 6 eV were about 1.2 eV off. The work and the dipole are unchecked. About a fifth of the library was added after this comparison: most of its magnets, ordered alloys and semimetals, every crystal of over 24 atoms, and those with Pr, Nd or a noble gas.", "properties": {"valence offset": {"bar": "missed, with a mean error in a change of 0.92 eV, against a bar of 0.35 and 1.76 for predicting no change", "least_change_taken_as_resolved": "0.95 eV"}, "conduction offset": {"bar": "missed, with a mean error in a change of 0.70 eV, against a bar of 0.35 and 1.42 for predicting no change", "least_change_taken_as_resolved": "0.95 eV"}}}, "known_limit": "Our DFT code often warns that a k-mesh, which is shifted off Γ, lacks the crystal's symmetry. For 107 bulk crystals with that warning, the HSE06 gaps were within 0.1 eV of VASP's. Its effect on the slabs is untested.", "warnings": ["Nothing tests how far the two crystals would react in time, or whether this interface could be grown. Other faces, endings or oxygen contents can give very different values."], "caution": "Some of these results are doubtful; see the notes after them.", "substrate": {"formula": "Te", "space_group": "P3_121", "lattice_lengths_A": [4.467, 4.467, 5.95], "face": "(10-10)", "cells_in_the_ending": 1, "outer_planes_before_relaxing": "Te, Te at 1.0 Å, Te at 2.1 Å", "hse06_gap_eV": 0.41, "r2scan_rvv10_gap_without_spin_orbit_coupling_eV": 0.34, "spin_orbit_coupling_included": true, "bare_ionisation_energy_eV": 4.7, "bare_electron_affinity_eV": 4.29}, "film": {"formula": "InSb", "space_group": "F-43m", "lattice_lengths_A": [6.528, 6.528, 6.528], "face": "(100)", "cells_in_the_ending": 2, "outer_planes_before_relaxing": "In, Sb₂ at 1.6 Å", "on_the_relaxed_bare_face": "each element's outermost atom lies at a depth of 0.0 Å for In and 0.1 Å for Sb", "note": "The lattice lengths are the unstrained crystal's, and the bare levels the strained film's.", "hse06_gap_eV": 0.09, "r2scan_rvv10_gap_without_spin_orbit_coupling_eV": 0.09, "spin_orbit_coupling_included": true, "bare_ionisation_energy_eV": 4.28, "bare_electron_affinity_eV": 4.19}, "fit": "8 cells of InSb(100) on 6 of Te(10-10), with [011] along [1-210], in 159.5 Å² and 220 atoms; the film is strained by −3.2% and −3.3% in the plane and +3.8% along its normal", "values": {"valence_offset_eV": 0.35, "conduction_offset_eV": 0.02, "work_of_separation_J_per_m2": 0.46, "shortest_distance_across_A": 2.87, "interface_dipole_eV": -0.08, "alignment": "between types I and II, as the two conduction edges are nearly level"}, "standard_errors": {}, "definitions": {"valence_offset_eV": "The film's valence edge less the substrate's.", "conduction_offset_eV": "The film's conduction edge less the substrate's.", "work_of_separation_J_per_m2": "The energy to part the interface into two relaxed slabs, with the film still strained.", "shortest_distance_across_A": "The shortest distance between an atom of the substrate and one of the film.", "interface_dipole_eV": "How far joining raises the film's levels against the substrate's, from where a common vacuum level puts them."}, "search": ["the learned potential PET-MAD, with D3's dispersion, relaxed 32 placings of 2 pairs of endings, and has a work of separation of 0.50 J/m² for this one", "Te ends, before relaxing and in one cell of its face, in Te, Te at 1.0 Å, Te at 2.1 Å", "InSb(100) is made neutral by a partly filled outer plane, and ends, before relaxing and in 2 cells of its face, in In, Sb₂ at 1.6 Å"], "other_endings": ["in the same DFT with InSb ending in Sb, In₂ at 1.6 Å, which ranks 0.27 J/m² behind: valence offset −0.07 eV, conduction offset −0.39 eV, dipole −0.43 eV and work of separation 0.50 J/m², with a bare ionisation energy of 4.34 eV for InSb and Sb–Te nearest across (its joined cell's furthest atom, of Te, moved 2.68 Å; less sure, for charge in r²SCAN's own bands, a rearranged joined cell, a rearranged bare slab and the start of a reaction or of mixing)"], "bonding": "shortest distance across 2.87 Å (Sb–Te, the film's atom first); contacts within 1.17 times their covalent radii and 0.7 Å of both atoms' shortest: Sb–Te 1.3 per nm² at 2.87–3.19 Å, In–Te 5.0 per nm² at 2.91–3.24 Å", "structure": {"cell_A": [[8.933, 0.0, 0.0], [0.0, 17.851, 0.0], [0.0, 0.0, 60.48]], "symbols": "Te Te Te Te Te Te Te Te Te Te Te Te Te Te Te Te Te Te Te Te Te Te Te Te Te Te Te Te Te Te Te Te Te Te Te Te Te Te Te Te Te Te Te Te Te Te Te Te Te Te Te Te Te Te Te Te Te Te Te Te Te Te Te Te Te Te Te Te Te Te Te Te Te Te Te Te Te Te Te Te Te Te Te Te Te Te Te Te Te Te Te Te Te Te Te Te Te Te Te Te Te Te Te Te Te Te Te Te In Sb Sb In In Sb Sb In In Sb Sb In In Sb Sb In In Sb Sb In In Sb Sb In In Sb Sb In In Sb Sb In In Sb Sb In In Sb Sb In In Sb Sb In In Sb Sb In In Sb Sb In In Sb Sb In In Sb Sb In In Sb Sb In In Sb Sb In In Sb Sb In In Sb Sb In In Sb Sb In In Sb Sb In In Sb Sb In In Sb Sb In In Sb Sb In In Sb Sb In In Sb Sb In In Sb Sb In In Sb Sb In", "substrate_atoms": 108, "positions_from_the_learned_potential_A": [[2.75, 17.74, 7.85], [1.07, 1.9, 8.76], [2.82, 3.88, 9.87], [0.57, 17.84, 11.77], [3.28, 1.98, 12.78], [0.59, 3.97, 13.81], [2.83, 0.0, 15.62], [1.05, 1.98, 16.65], [2.83, 3.97, 17.68], [0.59, 0.0, 19.49], [3.28, 1.98, 20.52], [0.59, 3.97, 21.54], [2.83, 0.0, 23.36], [1.05, 1.98, 24.39], [2.82, 3.97, 25.46], [0.49, 0.16, 27.26], [3.5, 1.51, 29.55], [0.7, 4.14, 29.28], [2.75, 5.84, 7.85], [1.07, 7.85, 8.76], [2.82, 9.83, 9.87], [0.57, 5.94, 11.77], [3.28, 7.93, 12.78], [0.59, 9.92, 13.81], [2.83, 5.95, 15.62], [1.05, 7.93, 16.65], [2.83, 9.92, 17.68], [0.59, 5.95, 19.49], [3.28, 7.93, 20.52], [0.59, 9.92, 21.54], [2.83, 5.95, 23.36], [1.05, 7.93, 24.39], [2.84, 9.9, 25.38], [0.69, 5.96, 27.09], [3.59, 7.95, 28.24], [0.61, 9.96, 29.36], [2.75, 11.79, 7.85], [1.07, 13.8, 8.76], [2.82, 15.78, 9.87], [0.57, 11.89, 11.77], [3.28, 13.88, 12.78], [0.59, 15.87, 13.81], [2.83, 11.9, 15.62], [1.05, 13.88, 16.65], [2.83, 15.87, 17.68], [0.59, 11.9, 19.49], [3.28, 13.88, 20.52], [0.59, 15.87, 21.54], [2.83, 11.9, 23.36], [1.05, 13.88, 24.39], [2.78, 15.93, 25.45], [0.65, 11.8, 27.16], [3.1, 13.78, 28.21], [0.59, 15.99, 29.29], [7.22, 17.74, 7.85], [5.54, 1.9, 8.76], [7.28, 3.88, 9.87], [5.04, 17.84, 11.77], [7.75, 1.98, 12.78], [5.06, 3.97, 13.81], [7.29, 0.0, 15.62], [5.52, 1.98, 16.65], [7.29, 3.97, 17.68], [5.06, 0.0, 19.49], [7.75, 1.98, 20.52], [5.06, 3.97, 21.54], [7.29, 0.0, 23.36], [5.52, 1.98, 24.39], [7.27, 3.96, 25.42], [5.05, 0.02, 27.71], [7.74, 2.05, 28.5], [5.52, 4.58, 30.03], [7.22, 5.84, 7.85], [5.54, 7.85, 8.76], [7.28, 9.83, 9.87], [5.04, 5.94, 11.77], [7.75, 7.93, 12.78], [5.06, 9.92, 13.81], [7.29, 5.95, 15.62], [5.52, 7.93, 16.65], [7.29, 9.92, 17.68], [5.06, 5.95, 19.49], [7.75, 7.93, 20.52], [5.06, 9.92, 21.54], [7.29, 5.95, 23.36], [5.52, 7.93, 24.39], [7.27, 9.92, 25.37], [5.32, 5.96, 27.23], [7.78, 7.93, 28.17], [5.05, 10.11, 29.44], [7.22, 11.79, 7.85], [5.54, 13.8, 8.76], [7.28, 15.78, 9.87], [5.04, 11.89, 11.77], [7.75, 13.88, 12.78], [5.06, 15.87, 13.81], [7.29, 11.9, 15.62], [5.52, 13.88, 16.65], [7.29, 15.87, 17.68], [5.06, 11.9, 19.49], [7.75, 13.88, 20.52], [5.06, 15.87, 21.54], [7.29, 11.9, 23.36], [5.52, 13.88, 24.39], [7.25, 15.89, 25.43], [4.98, 11.91, 27.29], [7.94, 13.77, 28.36], [5.05, 15.49, 29.27], [6.06, 14.54, 52.63], [1.58, 16.32, 52.62], [6.05, 17.23, 52.61], [8.29, 16.76, 50.87], [3.81, 16.76, 50.86], [3.8, 1.14, 49.14], [3.84, 14.53, 49.14], [6.05, 14.53, 47.46], [1.58, 14.53, 47.46], [1.58, 16.76, 45.77], [6.05, 16.76, 45.77], [8.28, 16.76, 44.08], [3.82, 16.76, 44.08], [3.82, 1.14, 42.38], [3.82, 14.53, 42.38], [1.58, 1.14, 40.69], [1.58, 14.53, 40.69], [1.58, 16.76, 39.0], [6.05, 16.76, 39.0], [8.28, 16.76, 37.3], [3.82, 16.76, 37.3], [3.9, 1.12, 35.68], [3.89, 14.53, 35.6], [1.7, 1.09, 33.97], [6.13, 1.01, 33.98], [1.34, 16.68, 32.35], [6.62, 16.86, 32.16], [3.92, 17.23, 31.41], [6.06, 5.62, 52.63], [1.58, 7.4, 52.62], [6.05, 8.3, 52.61], [8.29, 7.83, 50.87], [3.81, 7.83, 50.86], [3.8, 10.07, 49.14], [3.84, 5.6, 49.14], [6.05, 5.6, 47.46], [1.58, 5.6, 47.46], [1.58, 7.83, 45.77], [6.05, 7.83, 45.77], [8.28, 7.83, 44.08], [3.82, 7.83, 44.08], [3.82, 10.06, 42.38], [3.82, 5.6, 42.38], [1.58, 10.06, 40.69], [1.58, 5.6, 40.69], [1.58, 7.83, 39.0], [6.05, 7.83, 39.0], [8.28, 7.83, 37.3], [3.82, 7.83, 37.3], [3.75, 10.05, 35.57], [3.64, 5.63, 35.72], [1.55, 10.08, 33.74], [6.02, 10.33, 33.91], [1.33, 7.58, 32.07], [6.07, 7.91, 32.36], [3.85, 6.9, 30.94], [1.59, 1.15, 52.63], [6.05, 2.93, 52.62], [1.58, 3.84, 52.61], [3.82, 3.37, 50.87], [8.28, 3.37, 50.86], [8.26, 5.61, 49.14], [8.3, 1.14, 49.14], [1.58, 1.14, 47.46], [6.05, 1.14, 47.46], [6.05, 3.37, 45.77], [1.58, 3.37, 45.77], [3.82, 3.37, 44.08], [8.28, 3.37, 44.08], [8.28, 5.6, 42.38], [8.28, 1.14, 42.38], [6.05, 5.6, 40.69], [6.05, 1.14, 40.69], [6.05, 3.37, 39.0], [1.58, 3.37, 39.0], [3.82, 3.37, 37.3], [8.28, 3.37, 37.3], [8.24, 5.57, 35.61], [8.38, 1.18, 35.63], [5.88, 5.74, 34.12], [1.53, 5.44, 33.9], [5.22, 3.41, 32.67], [2.39, 3.25, 32.27], [7.9, 6.41, 30.66], [1.59, 10.08, 52.63], [6.05, 11.86, 52.62], [1.58, 12.76, 52.61], [3.82, 12.3, 50.87], [8.28, 12.3, 50.86], [8.26, 14.53, 49.14], [8.3, 10.06, 49.14], [1.58, 10.06, 47.46], [6.05, 10.06, 47.46], [6.05, 12.3, 45.77], [1.58, 12.3, 45.77], [3.82, 12.3, 44.08], [8.28, 12.3, 44.08], [8.28, 14.53, 42.38], [8.28, 10.06, 42.38], [6.05, 14.53, 40.69], [6.05, 10.06, 40.69], [6.05, 12.3, 39.0], [1.58, 12.3, 39.0], [3.82, 12.3, 37.3], [8.28, 12.3, 37.3], [8.29, 14.5, 35.6], [8.3, 10.07, 35.56], [6.1, 14.61, 33.8], [1.63, 14.36, 33.93], [5.71, 12.39, 32.0], [2.04, 12.28, 32.04], [8.35, 12.29, 31.02]], "relaxed_positions_A": [[2.75, 17.74, 7.85], [1.07, 1.9, 8.76], [2.82, 3.88, 9.87], [0.57, 17.84, 11.77], [3.28, 1.98, 12.78], [0.59, 3.97, 13.81], [2.83, 0.0, 15.62], [1.05, 1.98, 16.65], [2.83, 3.97, 17.68], [0.59, 0.0, 19.49], [3.28, 1.98, 20.52], [0.59, 3.97, 21.54], [2.83, 0.0, 23.36], [1.05, 1.98, 24.39], [2.82, 3.98, 25.43], [0.52, 0.09, 27.26], [3.53, 1.48, 29.5], [0.72, 4.03, 29.2], [2.75, 5.84, 7.85], [1.07, 7.85, 8.76], [2.82, 9.83, 9.87], [0.57, 5.94, 11.77], [3.28, 7.93, 12.78], [0.59, 9.92, 13.81], [2.83, 5.95, 15.62], [1.05, 7.93, 16.65], [2.83, 9.92, 17.68], [0.59, 5.95, 19.49], [3.28, 7.93, 20.52], [0.59, 9.92, 21.54], [2.83, 5.95, 23.36], [1.05, 7.93, 24.39], [2.87, 9.91, 25.38], [0.66, 5.93, 27.11], [3.6, 7.88, 28.22], [0.6, 9.86, 29.37], [2.75, 11.79, 7.85], [1.07, 13.8, 8.76], [2.82, 15.78, 9.87], [0.57, 11.89, 11.77], [3.28, 13.88, 12.78], [0.59, 15.87, 13.81], [2.83, 11.9, 15.62], [1.05, 13.88, 16.65], [2.83, 15.87, 17.68], [0.59, 11.9, 19.49], [3.28, 13.88, 20.52], [0.59, 15.87, 21.54], [2.83, 11.9, 23.36], [1.05, 13.88, 24.39], [2.8, 15.9, 25.45], [0.65, 11.73, 27.21], [3.05, 13.72, 28.15], [0.55, 15.95, 29.29], [7.22, 17.74, 7.85], [5.54, 1.9, 8.76], [7.28, 3.88, 9.87], [5.04, 17.84, 11.77], [7.75, 1.98, 12.78], [5.06, 3.97, 13.81], [7.29, 0.0, 15.62], [5.52, 1.98, 16.65], [7.29, 3.97, 17.68], [5.06, 0.0, 19.49], [7.75, 1.98, 20.52], [5.06, 3.97, 21.54], [7.29, 0.0, 23.36], [5.52, 1.98, 24.39], [7.3, 3.95, 25.43], [4.99, -0.04, 27.63], [7.77, 2.0, 28.48], [5.6, 4.51, 30.08], [7.22, 5.84, 7.85], [5.54, 7.85, 8.76], [7.28, 9.83, 9.87], [5.04, 5.94, 11.77], [7.75, 7.93, 12.78], [5.06, 9.92, 13.81], [7.29, 5.95, 15.62], [5.52, 7.93, 16.65], [7.29, 9.92, 17.68], [5.06, 5.95, 19.49], [7.75, 7.93, 20.52], [5.06, 9.92, 21.54], [7.29, 5.95, 23.36], [5.52, 7.93, 24.39], [7.28, 9.91, 25.36], [5.32, 5.89, 27.22], [7.72, 7.86, 28.15], [5.04, 10.07, 29.42], [7.22, 11.79, 7.85], [5.54, 13.8, 8.76], [7.28, 15.78, 9.87], [5.04, 11.89, 11.77], [7.75, 13.88, 12.78], [5.06, 15.87, 13.81], [7.29, 11.9, 15.62], [5.52, 13.88, 16.65], [7.29, 15.87, 17.68], [5.06, 11.9, 19.49], [7.75, 13.88, 20.52], [5.06, 15.87, 21.54], [7.29, 11.9, 23.36], [5.52, 13.88, 24.39], [7.27, 15.9, 25.42], [4.97, 11.86, 27.26], [7.89, 13.69, 28.33], [5.01, 15.48, 29.17], [6.06, 14.55, 52.64], [1.59, 16.33, 52.62], [6.05, 17.23, 52.61], [8.29, 16.77, 50.87], [3.81, 16.77, 50.87], [3.8, 1.15, 49.14], [3.84, 14.53, 49.14], [6.05, 14.53, 47.47], [1.59, 14.53, 47.47], [1.59, 16.76, 45.78], [6.05, 16.76, 45.78], [8.29, 16.76, 44.08], [3.82, 16.76, 44.08], [3.82, 1.14, 42.39], [3.82, 14.53, 42.39], [1.59, 1.14, 40.69], [1.59, 14.53, 40.69], [1.59, 16.76, 39.0], [6.05, 16.76, 39.0], [8.29, 16.76, 37.31], [3.82, 16.76, 37.31], [3.9, 1.12, 35.67], [3.9, 14.54, 35.58], [1.69, 1.12, 33.95], [6.16, 0.96, 34.02], [1.34, 16.72, 32.28], [6.73, 16.87, 32.12], [3.99, 17.22, 31.44], [6.06, 5.62, 52.64], [1.59, 7.4, 52.62], [6.05, 8.31, 52.61], [8.29, 7.84, 50.87], [3.81, 7.84, 50.87], [3.8, 10.07, 49.14], [3.84, 5.61, 49.14], [6.05, 5.61, 47.47], [1.59, 5.61, 47.47], [1.59, 7.84, 45.78], [6.05, 7.84, 45.78], [8.29, 7.84, 44.08], [3.82, 7.84, 44.08], [3.82, 10.07, 42.39], [3.82, 5.61, 42.39], [1.59, 10.07, 40.69], [1.59, 5.61, 40.69], [1.59, 7.84, 39.0], [6.05, 7.84, 39.0], [8.29, 7.84, 37.31], [3.82, 7.84, 37.31], [3.71, 10.05, 35.57], [3.62, 5.64, 35.72], [1.52, 10.14, 33.73], [5.96, 10.37, 33.91], [1.29, 7.57, 32.03], [6.0, 7.94, 32.34], [3.82, 6.8, 30.93], [1.59, 1.16, 52.64], [6.05, 2.94, 52.62], [1.59, 3.84, 52.61], [3.82, 3.38, 50.87], [8.28, 3.38, 50.87], [8.27, 5.61, 49.14], [8.31, 1.14, 49.14], [1.59, 1.14, 47.47], [6.05, 1.14, 47.47], [6.05, 3.38, 45.78], [1.59, 3.38, 45.78], [3.82, 3.38, 44.08], [8.29, 3.38, 44.08], [8.29, 5.61, 42.39], [8.29, 1.14, 42.39], [6.05, 5.61, 40.69], [6.05, 1.14, 40.69], [6.05, 3.38, 39.0], [1.59, 3.38, 39.0], [3.82, 3.38, 37.31], [8.29, 3.38, 37.31], [8.24, 5.58, 35.61], [8.4, 1.19, 35.65], [5.87, 5.75, 34.14], [1.51, 5.42, 33.88], [5.24, 3.4, 32.71], [2.42, 3.26, 32.23], [7.83, 6.41, 30.73], [1.59, 10.09, 52.64], [6.05, 11.86, 52.62], [1.59, 12.77, 52.61], [3.82, 12.3, 50.87], [8.28, 12.3, 50.87], [8.27, 14.54, 49.14], [8.31, 10.07, 49.14], [1.59, 10.07, 47.47], [6.05, 10.07, 47.47], [6.05, 12.3, 45.78], [1.59, 12.3, 45.78], [3.82, 12.3, 44.08], [8.29, 12.3, 44.08], [8.29, 14.53, 42.39], [8.29, 10.07, 42.39], [6.05, 14.53, 40.69], [6.05, 10.07, 40.69], [6.05, 12.3, 39.0], [1.59, 12.3, 39.0], [3.82, 12.3, 37.31], [8.29, 12.3, 37.31], [8.3, 14.5, 35.58], [8.26, 10.08, 35.54], [6.11, 14.64, 33.78], [1.64, 14.39, 33.91], [5.6, 12.4, 31.95], [2.11, 12.31, 31.97], [8.33, 12.31, 31.11]], "largest_force_eV_per_A": 0.045}, "notes_on_the_results": {"warnings": ["InSb's bare levels, and so the dipole, are those of its partly filled plane, and may be far from a real surface's. So may the line-up, where the crystals hardly bond.", "r²SCAN inverts InSb's bands, at least with spin–orbit coupling, so its shifts are those of its p and s levels at Γ, which were told apart once beforehand. Its edges are less sure for that.", "The joined cell has rearranged, moving an atom of Te in Te by 1.4 Å and an atom of In in InSb by 3.1 Å, and another search could end elsewhere.", "The crystals have begun to react or mix, and the values include that. These atoms have lost at least half of their shortest bonds to their own crystal, and are bonded to the other: 1 Te of Te (from Te to In).", "Alone, the slab of InSb has rearranged, moving an atom of In by 1.5 Å. Its bare levels are that slab's, and the work is measured against it."]}, "run_times": ["structure search with the learned potential PET-MAD and D3 (220 atoms): 530 s on 16 vCPUs (AMD EPYC).", "r²SCAN+rVV10 potentials and edges of a bulk crystal in our DFT code, 2 runs (2 to 3 atoms): 4 to 5 s each on 16 vCPUs (AMD EPYC).", "HSE06 band edges of a bulk crystal in our DFT code, 2 runs (2 to 3 atoms): 6 to 7 s each on 16 vCPUs (AMD EPYC).", "r²SCAN+rVV10 relaxation of a slab in our DFT code, 2 runs (220 atoms): 911 to 914 s each on 60 vCPUs (AMD EPYC, Intel Xeon).", "r²SCAN+rVV10 single point of a slab in our DFT code, 2 runs (220 atoms): 515 to 586 s each on 60 vCPUs (AMD EPYC).", "r²SCAN+rVV10 relaxation of a slab in our DFT code, 3 runs (108 to 112 atoms): 168 to 313 s each on 16 vCPUs (AMD EPYC, Intel Xeon).", "r²SCAN+rVV10 single point of a slab in our DFT code, 3 runs (108 to 112 atoms): 167 to 230 s each on 16 vCPUs (AMD EPYC).", "r²SCAN+rVV10 relaxation of a slab in our DFT code, with no result as it stopped with an error, 4 runs: 393 to 425 s each on 16 vCPUs (Intel Xeon)."]}